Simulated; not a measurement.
{"material": "R-3 NiTiO₃(0001) on P-3m1 Bi₄GeTe₇(0001)", "family": "junctions of semiconductors and insulators", "design": {"substrate": "Bi4GeTe7", "film": "NiTiO3", "fit": 1}, "method": "Our DFT code. r²SCAN+rVV10 with PAW at 480 eV and a dipole correction, on two stoichiometric slabs that meet at one interface, in vacuum. A metal's slab is about 12 Å thick, and another's about 18 to 22 Å, or less in the densest crystals. The learned potential PET-MAD, with D3, thins the strained film, relaxes each slab's far face, and searches the placings of a few stored endings. It moves a magnetic metal, and some other magnets, only as a whole, and those thin as a usual metal does. For up to three pairs of endings, DFT then relaxes up to 6 Å on each side of the interface, with the rest of the film rigid, and the same atoms of each slab alone. The values are those of the pair with the highest work of separation less the cost of its two cuts, which is the potential's less what the bare slabs gain in DFT. Band edges are the unstrained bulk crystals' in HSE06, plus spin–orbit shifts from r²SCAN in VASP where an element is as heavy as Cu (in a magnet, only with Se, Br, Te or I). They are lined up by the atoms' potentials in each slab's middle, and followed to the interface along any field there. Where a metal's carriers enter r²SCAN's own bands, they are read just behind the relaxed atoms. The crystals were relaxed once beforehand in VASP's r²SCAN+rVV10, and PET-MAD ranked their faces.", "check_against_measurements": {"summary": "The valence offsets were compared with published measurements on 103 pairs, whatever face was measured, and the conduction offsets on 40, many of them derived from measured gaps. They were 0.91 and 0.93 eV off (root mean square). Half of the valence offsets were within 0.38 eV, but 19 missed by over 1 eV, and the worst by 3.9 eV. Sorted afterwards, those with a face that is said to be made neutral by a partly filled plane, or with a warning of a field, did no better than predicting no change, and those with a gap of over 6 eV were about 1.2 eV off. The work and the dipole are unchecked. About a fifth of the library was added after this comparison: most of its magnets, ordered alloys and semimetals, every crystal of over 24 atoms, and those with Pr, Nd or a noble gas.", "properties": {"valence offset": {"bar": "missed, with a mean error in a change of 0.92 eV, against a bar of 0.35 and 1.76 for predicting no change", "least_change_taken_as_resolved": "0.95 eV"}, "conduction offset": {"bar": "missed, with a mean error in a change of 0.70 eV, against a bar of 0.35 and 1.42 for predicting no change", "least_change_taken_as_resolved": "0.95 eV"}}}, "known_limit": "Our DFT code often warns that a k-mesh, which is shifted off Γ, lacks the crystal's symmetry. For 107 bulk crystals with that warning, the HSE06 gaps were within 0.1 eV of VASP's. Its effect on the slabs is untested.", "no_result": "The band edges of bulk Bi₄GeTe₇ couldn't be calculated, so no DFT was run on the interface. The electrons did not reach self-consistency.", "run_times": ["r²SCAN+rVV10 potentials and edges of a bulk crystal in our DFT code, 2 runs (12 to 20 atoms): 7 to 50 s each on 16 vCPUs (AMD EPYC, Intel Xeon).", "HSE06 band edges of a bulk crystal in our DFT code (12 atoms): 29 s on 16 vCPUs (AMD EPYC).", "a step, with no result: 416 s on 16 vCPUs (AMD EPYC).", "HSE06 band edges of a bulk crystal in our DFT code (20 atoms): 26 s on 60 vCPUs (Intel Xeon).", "structure search with the learned potential PET-MAD and D3 (168 atoms): 322 s on 16 vCPUs (Intel Xeon)."]}